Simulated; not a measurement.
{"formula": "Pd5Pt2Cu", "space_group": "Immm", "property": "plasma frequency and Fermi velocity", "method": {"name": "r²SCAN", "program": "The DFT code and BoltzTraP2 26.3.1", "known_error": "In our tests on 28 metals, its plasma frequencies missed the measured ones by 13% in the median and were mostly too high, most of all in the magnets Fe and FeSn, at 1.7 and 2.6 times the measured."}, "notes": ["BoltzTraP2 interpolated the bands from 15625 irreducible k-points. The sums over the Fermi surface are at 300 K, without spin–orbit coupling. The plasma frequency is Drude's, unscreened. All electrons are taken to have one mean free path λ, which isn't calculated. Correlations that make electrons heavier are left out."], "caution": "The crystal's structure or ground state is in some doubt; see the notes after the results.", "structure": {"cell": {"a": 5.493, "b": 5.502, "c": 7.74}, "sites": [["Pd", "2a", 0, 0, 0], ["Pd", "8k", 0.25, 0.25, 0.25], ["Pt", "2c", 0.5, 0.5, 0], ["Pt", "2d", 0.5, 0, 0.5], ["Cu", "2b", 0, 0.5, 0.5]], "relaxed_in": "r²SCAN", "starting_structure": "a guess, made by putting other elements into another crystal's structure, and relaxing or resizing it with learned potentials"}, "values": {"plasma_frequency_eV": 6.25, "rms_fermi_velocity_1e5_m_per_s": 3.9, "resistivity_times_mean_free_path_1e-16_ohm_m2": 5.8, "lowest_plasma_frequency_eV": 6.06, "highest_plasma_frequency_eV": 6.5, "resistivity_times_mean_free_path_along_best_axis_1e-16_ohm_m2": 5.57, "resistivity_times_mean_free_path_along_worst_axis_1e-16_ohm_m2": 6.05}, "ground_state": {"method": "r²SCAN", "program": "dft", "energy_above_hull_meV_per_atom": 0, "magnetic_order": "none"}, "notes_on_the_results": {"notes": ["The plasma frequency is 6.50 eV along a, 6.18 along c and 6.06 along b, with a root mean square of 6.25. On their own k-mesh, these sums have 1.43 states per eV and atom at the Fermi level.", "The resistivity times λ is 5.57 × 10⁻¹⁶ Ω m² along a, 5.80 along c and 6.05 along b, with a harmonic mean of 5.80.", "The remaining notes are on the crystal's structure and ground state.", "Learned potentials relaxed some other structures of this formula and put them higher, and DFT didn't calculate them, so one may still be lower."]}, "run_times": {"this_property": ["r²SCAN single point with band energies (8 atoms, 7×7×7 k-mesh, bands at 102 k-points): 19 s on 4 vCPUs (AMD EPYC).", "r²SCAN single point with band energies, 33 runs (8 atoms, 7×7×7 k-mesh): from 9 s (bands at 655 k-points) to 31 s (bands at 895 k-points) on 16 vCPUs (AMD EPYC), summing to 9.8 min.", "BoltzTraP2, band interpolation and Boltzmann transport, 4 runs (8 atoms, 16 bands): from 14 s (102 irreducible k-points) to 41 s (1,963 irreducible k-points) on 4 vCPUs (AMD EPYC), summing to 94 s.", "BoltzTraP2, band interpolation and Boltzmann transport, 2 runs (8 atoms, 16 bands): 2.4 min (5,373 irreducible k-points) and 19 min (15,625 irreducible k-points) on 32 vCPUs (Intel Xeon).", "Together these used 14 vCPU-hours."]}}